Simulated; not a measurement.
{"property": "structure and energy of a dislocation's core", "host": "InAs", "host_structure": "zinc-blende", "dislocation": "Frank partial of vacancy type", "burgers_vector": "1/3⟨111⟩, 3.53 Å long", "line": "⟨110⟩", "fault_plane": "{111}", "form": "In core: 5/7 ring, with every atom fourfold; As core: another bonding, which relaxed from the start '5/7 ring, with every atom fourfold' (rings as seen along the line)", "series": "The Frank partial of vacancy type by host and by form, and the dislocations of InAs.", "cell": "A periodic cell of 308 atoms, 8.6 Å long along the line, has two straight dislocations of opposite sign, joined by a ribbon of intrinsic stacking fault. Each lies 18 Å from the nearest other, and the cell was strained to cancel its mean stress, except along the line. The two cores are chemically unlike, and can carry opposite charges, which shifts each one's electrostatic potential.", "method": "Plane-wave PAW DFT, at 0 K, with no vibrations or spin–orbit coupling. Every run has a cutoff of 330 eV (the middle of its fade, and below the program's default for many elements), with the DFT code's larger frozen core for As, and Gaussian smearing of 0.01 eV. r²SCAN relaxed the structures, at its own lattice. The values in HSE06 and LAK are single points on those, scaled for LAK to its own volume. Each supercell's energy follows the DFT code's search for lower electronic states, magnetic ones included. Forces are under 0.005 eV/Å on a 1×1×2 k-mesh that is shifted by a quarter step. The final energies and bands are on Γ-centred meshes, of 1×1×6 in r²SCAN and LAK, and 1×1×4 in HSE06.", "search": "Classical potentials, fitted to other crystals of this sort or to this one, relaxed 7346 starts from elasticity, some after heating. DFT relaxed 3 of their low or well-known forms. The learned potential PET-MAD then relaxed 640 random leaps from the lowest, and DFT relaxed 5 of its other forms. Any that then split widely, glided or reacted with its partner is left out, though it may be lower. Only neutral, stoichiometric cells of this period were tried.", "definition": "Energies are for each Å of one dislocation, as the mean of the two. The excess is over the same atoms in the perfect crystal, and depends on this cell. The core's energy is that less the array's anisotropic elastic energy and the fault's, such that a lone dipole of width d along x has 2 E_core + 2 K ln(d/b) + γd. So it depends on the choice of b as the core's radius. The excess volume is the cell's over the crystal's for the same atoms, at the crystal's length along the line. Forms are compared by the core's energy, with r²SCAN's elastic and fault energies in every method.", "known_errors": "This kind of calculation missed its check against measurements. Only 4 of 11 HSE06 level depths were within a factor of 1.5 (median error 61%), and those of partials in CdTe, ZnSe and GaN, which charge each other in these cells, were 680–850% too deep. r²SCAN matched 9 of 11 imaged forms, no better than guessing, missing AlN's edge and GaN's mixed core. Two spacings in CdTe were 1% and 11% too wide. Energies and bond lengths are unchecked. For the lowest forms of 12 partials and Lomer dislocations, a cell with 1.8 times the atoms changed the core's energy by 0.005 eV/Å (2%) on average, and the array's HSE06 gap by 0.05 eV (5%). Split and metallic cores can change several times as much. In 19 random cases, twice as many leaps from another seed found a lower form twice, by up to 0.015 eV/Å (4%), and once missed the first search's, by 0.07 eV/Å (12%). In 58 tests of r²SCAN, PBEsol and RPBE on small cells, these settings gave forces within 0.5% of those at 600 eV with the default cores.", "doubts": ["Some of these results are doubtful; see the notes after them."], "excess_energy_eV_per_ang": {"r²SCAN": 0.818, "HSE06": 0.84, "LAK": 0.863}, "agreement": "They span 0.045 eV/Å, or 5% of their mean size.", "in_r²SCAN": {"core_energy_eV_per_ang": 0.637, "elastic_energy_eV_per_ang": 0.16, "prefactor_K_eV_per_ang": 0.261, "fault_energy_mJ_per_m2": 26, "excess_volume_ang3_per_ang": 0.6, "crystal": {"lattice_ang": {"a": 6.11}, "stiffness_GPa": {"C11": 83, "C12": 45, "C44": 38}}}, "forms": {"energy_over_r²SCAN's_lowest_form_eV_per_ang": {"In core: a bonding that the learned potential proposed, split or spread over 8 Å; As core: a bonding that the learned potential proposed, split or spread over 14 Å": {"r²SCAN": 0.0, "HSE06": 0.0, "LAK": 0.0}, "In core: 5/7 ring, with every atom fourfold; As core: another bonding, which relaxed from the start '5/7 ring, with every atom fourfold' (rings as seen along the line)": {"r²SCAN": 0.059, "HSE06": 0.075, "LAK": 0.056}}, "agreement": "No method puts another form more than 0.005 eV/Å below r²SCAN's lowest.", "caution": "Some of these results are doubtful; see the notes after them.", "notes_on_the_results": {"caution": ["The forms' two cores ended from 24 to 27 Å apart along x. The elastic term makes up for that only roughly: one 60° core of Si differed by 0.06 eV/Å (18%) between 17 and 21 Å."]}}, "Kohn_Sham_levels": {"about": "In eV above the perfect crystal's valence edge, as the potential at the atoms farthest from the cores places it, and at the mesh's k-points. They include the shifts from the array's strain and its fault. Where has_gap is false, bands overlap or are partly filled. bands has up to four filled and four empty ones that reach into the gap (in a magnetic cell each is one spin's), each as its lowest and highest level, its filling, and at its end nearest mid-gap its shares within 2.3 bonds of the In core and the As core (where an even spread gives 0.11).", "r²SCAN": {"crystal's_gap": 0.08, "highest_filled_level": 0.46, "lowest_empty_level": 0.5, "has_gap": false}, "HSE06": {"crystal's_gap": 0.36, "highest_filled_level": 0.52, "lowest_empty_level": 0.64, "has_gap": false, "sum_of_the_moments'_sizes_muB": 0.43, "bands": [[0.02, 0.44, 1.0, 0.02, 0.89], [0.03, 0.64, 0.75, 0.83, 0.04], [0.08, 0.52, 1.0, 0.85, 0.01], [0.13, 0.72, 0.75, 0.24, 0.67], [0.28, 1.2, 0.25, 0.17, 0.15], [0.29, 1.22, 0.25, 0.17, 0.15]]}, "LAK": {"crystal's_gap": 0.26, "highest_filled_level": 0.5, "lowest_empty_level": 0.52, "has_gap": false, "sum_of_the_moments'_sizes_muB": 0.35}}, "structure_in_r²SCAN": {"about": "z is along the line, and y normal to {111}. The atoms nearest to a core are given as element, x, y and z in Å from its middle, and Löwdin charge in e (less the cell's mean). Atoms count as bonded within 1.2 times the crystal's bond, and like ones that share no unlike neighbour within 1.22 times their covalent radii's sum and 1.4 bonds (1.5 if both lack a neighbour). A core is named after the element of most of its oddly bonded atoms.", "cell_ang": [[23.86, -22.53, -2.41], [21.29, 22.53, 1.88], [0.0, 0.0, 8.64]], "In core": {"period_ang": 4.32, "in_8.64_ang_of_line": {"rings_of_3_4_5_or_7_atoms": {"5": 4, "7": 6}, "atoms_without_their_four_usual_neighbours": {"In bonded to 2 As and 2 In": 4}}, "shortest_and_longest_bonds_ang": {"In–As": [2.57, 2.86], "In–In": [2.85, 2.91]}, "least_and_greatest_bond_angle_deg": [79, 141], "least_and_greatest_Voronoi_volume_percent_over_the_crystal's": [-7.8, 10.0], "electron's_potential_energy_around_it_over_the_far_atoms'_eV": 0.03, "atoms": ["In -0.99 -0.78 2.94 0.14", "In -1.00 -0.78 7.26 0.14", "In -1.75 0.97 0.74 0.09", "In -1.76 0.96 5.06 0.09", "As 1.18 -1.74 8.51 -0.29", "As 1.18 -1.75 4.19 -0.29", "In 2.29 -0.51 6.37 0.27", "In 2.29 -0.51 2.05 0.27", "As 2.10 2.33 6.58 -0.27", "As 2.11 2.33 2.26 -0.27", "In 1.04 3.60 4.46 0.28", "In 1.04 3.61 0.14 0.28", "As -2.76 -2.70 2.46 -0.29", "As -2.76 -2.69 6.78 -0.29", "As -1.59 3.52 4.69 -0.27", "As -1.59 3.52 0.38 -0.27", "As -4.30 0.50 0.38 -0.28", "As -4.30 0.50 4.69 -0.28", "In 1.04 -4.48 0.02 0.29", "In 1.04 -4.48 4.34 0.29", "In -4.13 -2.08 4.62 0.26", "In -4.14 -2.08 0.30 0.26", "As 4.79 -1.38 6.43 -0.26", "As 4.79 -1.38 2.11 -0.26"]}, "As core": {"period_ang": 8.64, "in_8.64_ang_of_line": {"rings_of_3_4_5_or_7_atoms": {"5": 3, "7": 6}, "atoms_without_their_four_usual_neighbours": {"As bonded to 1 As and 2 In": 2, "As bonded to 2 As and 2 In": 2}}, "shortest_and_longest_bonds_ang": {"In–As": [2.56, 2.82], "As–As": [2.39, 2.5]}, "least_and_greatest_bond_angle_deg": [82, 134], "least_and_greatest_Voronoi_volume_percent_over_the_crystal's": [-10.5, 9.4], "electron's_potential_energy_around_it_over_the_far_atoms'_eV": -0.01, "atoms": ["As 0.01 -0.02 3.34 -0.16", "As 0.21 -0.01 7.99 -0.02", "As 0.68 -1.26 6.01 -0.17", "As 0.78 -1.23 1.44 -0.02", "In -2.20 0.83 6.79 0.30", "In -2.17 0.98 2.30 0.26", "In 1.79 1.94 3.76 0.24", "In 2.00 2.00 8.16 0.24", "As -3.30 -0.20 4.52 -0.26", "In 3.27 -1.00 6.03 0.24", "As -3.41 -0.27 0.25 -0.27", "In 3.40 -0.94 1.66 0.24", "As 3.23 1.57 5.93 -0.28", "As 3.33 1.61 1.71 -0.28", "In 0.56 -3.84 6.40 0.25", "In 0.51 -3.88 1.96 0.28", "As -1.96 3.60 6.44 -0.28", "As -2.03 3.72 2.09 -0.28", "In -3.17 -2.98 4.40 0.29", "In -3.21 -3.06 0.05 0.29", "As -2.06 -4.20 6.51 -0.28", "As -2.09 -4.19 2.20 -0.27", "As 4.42 -1.87 3.87 -0.27", "As 1.61 4.55 4.10 -0.25", "As 1.62 4.57 8.44 -0.26", "As 4.48 -1.87 8.16 -0.27"]}}, "notes_on_the_results": {"doubts": ["In r²SCAN this cell has little or no gap, so its energy and structure may depend on the few k-points along the line, and a hybrid's gap or moments there can be false."]}, "run_times": ["r²SCAN relaxations of a clean dipole's atoms and cell, in the DFT code, 6 runs (308 to 312 atoms): 60 to 82 s each on one H200.", "r²SCAN single point of a clean dipole, with a search for lower electronic states, in the DFT code (308 atoms): 102 s on one H200.", "HSE06 single point of a clean dipole, with a search for lower electronic states, in the DFT code (308 atoms): 251 s on one H200.", "LAK single point of a clean dipole, with a search for lower electronic states, in the DFT code (308 atoms): 197 s on one H200.", "r²SCAN relaxations of the stacking fault alone, in the DFT code (12 atoms): 126 s on 8 vCPUs (AMD EPYC).", "a search for other forms of the cores, with the learned potential PET-MAD, 4 runs (308 to 312 atoms): 299 to 621 s each on 16 vCPUs (AMD EPYC, Intel Xeon).", "r²SCAN single point of the perfect supercell, with a search for lower electronic states, in the DFT code (336 atoms): 34 s on one H100.", "HSE06 single point of the perfect supercell, with a search for lower electronic states, in the DFT code (336 atoms): 48 s on one H200.", "LAK single point of the perfect supercell, with a search for lower electronic states, in the DFT code (336 atoms): 39 s on one H200.", "r²SCAN relaxations of a clean dipole's atoms and cell, in the DFT code (308 atoms): 70 s on one H100."]}